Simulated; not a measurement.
{"formula": "Cs3GaGe2O7", "space_group": "C2/c", "property": "band gap", "method": {"name": "HSE06, without phonons or spin–orbit coupling, but for the values that name the coupling", "program": "dft", "known_error": "In our tests on crystals other than halides to which it gave 4 to 6 eV, HSE06 missed 14 measured band gaps by 0.4 eV on average, nearly always too narrow, and 28 edges of absorption by as much, either way."}, "values": {"band_gap_eV": 4.99, "gap_type": "direct", "valence_top_at": "Γ", "conduction_bottom_at": "Γ", "least_direct_gap_eV": 4.99, "band_gap_with_spin_orbit_eV": 4.99}, "structure": {"cell": {"a": 9.712, "b": 17.292, "c": 7.687, "beta": 126.59}, "sites": [["Cs", "4e", 0, 0.0119, 0.25], ["Cs", "8f", 0.212, 0.1954, 0.7309], ["Ga", "4e", 0, 0.4411, 0.25], ["Ge", "8f", 0.1646, 0.4005, 0.7409], ["O", "4e", 0, 0.6416, 0.25], ["O", "8f", 0.1086, 0.3745, 0.4833], ["O", "8f", 0.1402, 0.1364, 0.0553], ["O", "8f", 0.1646, 0.4974, 0.2596]], "relaxed_in": "r²SCAN", "starting_structure": "a guess, made by putting other elements into another crystal's structure, and relaxing or resizing it with learned potentials"}, "ground_state": {"method": "r²SCAN", "program": "dft", "energy_above_hull_meV_per_atom": 0, "band_gap_eV": 3.95, "magnetic_order": "none"}, "notes_on_the_results": {"notes": ["Spin–orbit coupling doesn't change the gap in r²SCAN on this structure, and so is taken not to change HSE06's."]}, "run_times": {"this_property": ["HSE06 single point with band energies (26 atoms, 12 k-points, bands at 3 k-points): 50 s on 16 vCPUs (Intel Xeon).", "r²SCAN+SOC single point with band energies (26 atoms, 3×3×3 k-mesh, with a search for the band edges over many further k-points): 50 s on 16 vCPUs (Intel Xeon).", "Together these used 27 vCPU-minutes.", "Of these, the runs added for a study of the band edges with spin–orbit coupling (methods run: r²SCAN+SOC) used 13 vCPU-minutes.", "A calculation may also rest on runs that weren't added for it."]}}